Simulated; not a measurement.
{"material": "P-3m1 Ag₂BaS₂(0001) on Immm CsO(010)", "family": "junctions of semiconductors and insulators", "design": {"substrate": "CsO", "film": "Ag2BaS2", "fit": 1}, "method": "One abrupt interface between two stoichiometric slabs in vacuum, at 0 K, with the film strained to the substrate. Indices are on the axes of each space group's standard setting. Each crystal was relaxed beforehand in r²SCAN+rVV10 in VASP. The learned potential PET-MAD ranked its faces and endings, and with D3 chose the arrangement, and but for magnetic metals and some other magnets set the film's thinning and inner displacements and each slab's far face, which DFT holds as they are. r²SCAN+rVV10 in our DFT code (PAW, 480 eV, dipole correction) relaxed up to 6 Å on each side of the interface, and the same atoms of each slab alone, for up to three pairs of endings. The values are those of the pair with the highest work of separation less the cost of its two cuts, which is the potential's less what the bare slabs gain in DFT. Band edges are those of the unstrained bulk crystals in HSE06, plus any spin–orbit shift from r²SCAN in VASP, lined up by the atoms' potentials in each slab's middle, and followed to the interface along any field there.", "check_against_measurements": {"summary": "The valence offsets were compared with published measurements on 103 pairs, whatever face was measured, and the conduction offsets on 40, many of them derived from measured gaps. They were 0.91 and 0.93 eV off (root mean square). Half of the valence offsets were within 0.38 eV, but 19 missed by over 1 eV, and the worst by 3.9 eV. Sorted afterwards, those with a face that is said to be made neutral by a partly filled plane, or with a warning of a field, did no better than predicting no change, and those with a gap of over 6 eV were about 1.2 eV off. The work and the dipole are unchecked. About a fifth of the library was added after this comparison: most of its magnets, ordered alloys and semimetals, every crystal of over 24 atoms, and those with Pr, Nd or a noble gas.", "properties": {"valence offset": {"bar": "missed, with a mean error in a change of 0.92 eV, against a bar of 0.35 and 1.76 for predicting no change", "least_change_taken_as_resolved": "0.95 eV"}, "conduction offset": {"bar": "missed, with a mean error in a change of 0.70 eV, against a bar of 0.35 and 1.42 for predicting no change", "least_change_taken_as_resolved": "0.95 eV"}}}, "known_limit": "Our DFT code often warns that a k-mesh, which is shifted off Γ, lacks the crystal's symmetry. For 107 bulk crystals with that warning, the HSE06 gaps were within 0.1 eV of VASP's. Its effect on the slabs is untested.", "warnings": ["Nothing tests how far the two crystals would react in time, or whether this interface could be grown. Other faces, endings or oxygen contents can give very different values."], "caution": "Some of these results are doubtful; see the notes after them.", "substrate": {"formula": "CsO", "space_group": "Immm", "lattice_lengths_A": [4.281, 6.384, 7.485], "face": "(010)", "cells_in_the_ending": 1, "outer_planes_before_relaxing": "O, Cs₂ at 0.8 Å, O at 1.5 Å", "on_the_relaxed_bare_face": "each element's outermost atom lies at a depth of 0.0 Å for O and 0.6 Å for Cs", "hse06_gap_eV": 3.23, "r2scan_rvv10_gap_without_spin_orbit_coupling_eV": 2.08, "spin_orbit_coupling_included": true, "bare_ionisation_energy_eV": 3.23, "bare_electron_affinity_eV": -0.0}, "film": {"formula": "Ag2BaS2", "space_group": "P-3m1", "lattice_lengths_A": [4.353, 4.353, 7.203], "face": "(0001)", "cells_in_the_ending": 1, "outer_planes_before_relaxing": "Ag, S at 0.9 Å, Ba at 2.7 Å", "on_the_relaxed_bare_face": "each element's outermost atom lies at a depth of 0.0 Å for Ag, 0.5 Å for S and 2.4 Å for Ba", "note": "The lattice lengths are the unstrained crystal's, and the bare levels the strained film's.", "hse06_gap_eV": 1.99, "r2scan_rvv10_gap_without_spin_orbit_coupling_eV": 1.36, "spin_orbit_coupling_included": true, "bare_ionisation_energy_eV": 5.56, "bare_electron_affinity_eV": 3.57}, "fit": "2 cells of Ag₂BaS₂(0001) on 1 of CsO(010), with [11-20] along [100], in 32.0 Å² and 64 atoms; the film is strained by −0.7% and −1.7% in the plane and +1.2% along its normal", "values": {"valence_offset_eV": -1.36, "conduction_offset_eV": -2.6, "work_of_separation_J_per_m2": 0.6, "shortest_distance_across_A": 2.31, "interface_dipole_eV": 0.97, "alignment": "staggered (type II), with the lower conduction edge in Ag₂BaS₂ and the higher valence edge in CsO"}, "standard_errors": {"valence_offset_eV": 0.2, "conduction_offset_eV": 0.2, "interface_dipole_eV": 0.2}, "definitions": {"valence_offset_eV": "The film's valence edge less the substrate's.", "conduction_offset_eV": "The film's conduction edge less the substrate's.", "work_of_separation_J_per_m2": "The energy to part the interface into two relaxed slabs, with the film still strained.", "shortest_distance_across_A": "The shortest distance between an atom of the substrate and one of the film.", "interface_dipole_eV": "How far joining raises the film's levels against the substrate's, from where a common vacuum level puts them.", "standard_errors": "Rough allowances for tied endings, a field in a slab, charge in r²SCAN's bands or a semimetal's gap on the k-mesh. They aren't statistical, and leave out the method's own error."}, "search": ["the learned potential PET-MAD, with D3's dispersion, relaxed 32 placings, and has a work of separation of 0.60 J/m² for this one", "CsO ends, before relaxing and in one cell of its face, in O, Cs₂ at 0.8 Å, O at 1.5 Å", "Ag₂BaS₂ ends, before relaxing and in one cell of its face, in Ag, S at 0.9 Å, Ba at 2.7 Å"], "other_endings": [], "bonding": "shortest distance across 2.31 Å (Ag–O, the film's atom first); contacts within 1.17 times their covalent radii and 0.7 Å of both atoms' shortest: Ag–O 3.1 per nm² at 2.31 Å, Ag–Cs 6.2 per nm² at 3.45–3.78 Å, S–Cs 9.4 per nm² at 3.83–3.99 Å", "structure": {"cell_A": [[4.281, 0.0, 0.0], [0.0, 7.485, 0.0], [0.0, 0.0, 60.48]], "symbols": "O Cs Cs O O Cs Cs O O Cs Cs O O Cs Cs O O Cs Cs O O Cs Cs O Ag S Ba S Ag Ag S Ba S Ag Ag S Ba S Ag Ag S Ba S Ag Ag S Ba S Ag Ag S Ba S Ag Ag S Ba S Ag Ag S Ba S Ag", "substrate_atoms": 24, "positions_from_the_learned_potential_A": [[4.28, 0.01, 7.04], [2.14, 1.79, 7.58], [2.14, 5.7, 7.57], [4.28, 7.48, 8.54], [2.14, 3.74, 10.07], [4.28, 5.59, 10.85], [0.0, 1.9, 10.85], [2.14, 3.74, 11.58], [0.0, 0.0, 13.26], [2.14, 1.86, 14.02], [2.14, 5.62, 14.02], [0.0, 0.0, 14.77], [2.14, 3.74, 16.46], [0.0, 5.6, 17.21], [0.0, 1.88, 17.21], [2.14, 3.74, 17.96], [4.28, 0.0, 19.64], [2.14, 1.82, 20.52], [2.14, 5.6, 20.38], [0.0, 7.41, 21.13], [2.15, 3.65, 22.78], [0.01, 5.75, 23.57], [0.01, 2.11, 23.95], [2.15, 4.09, 24.21], [0.03, 4.67, 53.44], [2.16, 3.41, 52.95], [2.16, 5.9, 51.0], [0.03, 4.64, 49.14], [2.17, 3.39, 48.24], [0.02, 4.65, 46.45], [2.16, 3.4, 45.57], [2.16, 5.89, 43.7], [0.02, 4.64, 41.83], [2.17, 3.39, 40.95], [0.02, 4.65, 39.16], [2.16, 3.4, 38.28], [2.16, 5.89, 36.41], [0.02, 4.64, 34.54], [2.17, 3.39, 33.66], [0.02, 4.65, 31.88], [2.17, 3.38, 30.95], [2.17, 5.86, 29.17], [0.03, 4.63, 27.24], [2.17, 3.42, 26.45], [2.17, 0.92, 53.44], [0.02, 7.15, 52.95], [0.02, 2.16, 51.0], [2.17, 0.9, 49.14], [0.03, 7.13, 48.24], [2.16, 0.91, 46.45], [0.02, 7.14, 45.57], [0.02, 2.15, 43.7], [2.16, 0.9, 41.83], [0.03, 7.13, 40.95], [2.16, 0.91, 39.16], [0.02, 7.14, 38.28], [0.02, 2.15, 36.41], [2.16, 0.9, 34.54], [0.03, 7.13, 33.66], [2.16, 0.91, 31.88], [0.03, 7.15, 30.96], [0.02, 2.15, 29.09], [2.17, 0.89, 27.03], [0.03, 7.08, 26.76]], "relaxed_positions_A": [[4.28, 0.01, 7.04], [2.14, 1.79, 7.58], [2.14, 5.7, 7.57], [4.28, 7.48, 8.54], [2.14, 3.74, 10.07], [4.28, 5.59, 10.85], [0.0, 1.9, 10.85], [2.14, 3.74, 11.58], [0.0, 0.0, 13.26], [2.14, 1.86, 14.02], [2.14, 5.62, 14.02], [0.0, 0.0, 14.77], [2.14, 3.74, 16.46], [0.0, 5.6, 17.21], [0.0, 1.88, 17.21], [2.14, 3.74, 17.96], [4.28, 0.04, 19.67], [2.14, 1.85, 20.49], [2.14, 5.63, 20.35], [0.0, 7.42, 21.16], [2.15, 3.65, 22.8], [0.0, 5.74, 23.54], [0.01, 2.07, 23.87], [2.14, 4.09, 24.22], [0.03, 4.66, 53.39], [2.17, 3.4, 52.89], [2.17, 5.89, 50.94], [0.03, 4.64, 49.08], [2.17, 3.38, 48.18], [0.03, 4.64, 46.4], [2.17, 3.39, 45.51], [2.17, 5.88, 43.64], [0.03, 4.63, 41.77], [2.17, 3.38, 40.89], [0.03, 4.64, 39.11], [2.17, 3.39, 38.23], [2.17, 5.88, 36.35], [0.03, 4.63, 34.49], [2.17, 3.38, 33.6], [0.03, 4.64, 31.82], [2.17, 3.38, 30.93], [2.17, 5.86, 29.11], [0.03, 4.62, 27.21], [2.17, 3.41, 26.42], [2.17, 0.92, 53.39], [0.03, 7.14, 52.89], [0.03, 2.15, 50.94], [2.17, 0.89, 49.08], [0.03, 7.12, 48.18], [2.17, 0.9, 46.4], [0.03, 7.13, 45.51], [0.03, 2.14, 43.64], [2.17, 0.89, 41.77], [0.03, 7.12, 40.89], [2.17, 0.9, 39.11], [0.03, 7.13, 38.23], [0.03, 2.14, 36.35], [2.17, 0.89, 34.49], [0.03, 7.12, 33.6], [2.17, 0.9, 31.82], [0.03, 7.14, 30.94], [0.03, 2.15, 29.04], [2.17, 0.88, 27.01], [0.03, 7.08, 26.72]], "largest_force_eV_per_A": 0.036}, "notes_on_the_results": {"warnings": ["In r²SCAN's narrower gaps the two crystals' bands overlap, so charge that passes between them may make the offsets too small."]}, "run_times": ["structure search with the learned potential PET-MAD and D3 (64 atoms): 81 s on 16 vCPUs (Intel Xeon).", "r²SCAN+rVV10 potentials and edges of a bulk crystal in our DFT code, 2 runs (4 to 5 atoms): 6 to 12 s each on 16 vCPUs (AMD EPYC).", "HSE06 band edges of a bulk crystal in our DFT code, 2 runs (4 to 5 atoms): 7 to 8 s each on 16 vCPUs (AMD EPYC).", "r²SCAN+rVV10 relaxation of a slab in our DFT code, 3 runs (24 to 64 atoms): 37 to 210 s each on 16 vCPUs (Intel Xeon).", "r²SCAN+rVV10 single point of a slab in our DFT code, 3 runs (24 to 64 atoms): 18 to 346 s each on 16 vCPUs (Intel Xeon)."]}